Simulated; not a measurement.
{"material": "amorphous Al₃₈Si₃₀Ta₂₅Y₇ oxide", "family": "silicate, aluminate and oxynitride glasses", "design": {"Al": 38, "Mg": 0, "Sr": 0, "La": 0, "Y": 7, "Sc": 0, "Ta": 25, "Ti": 0, "nitrogen": 0}, "nominal_atomic_percent": {"Al": 13.1, "Si": 10.35, "Ta": 8.62, "Y": 2.41, "O": 65.52}, "method": "One small cell of this glass, which a learned potential quenched from the melt. r²SCAN in the DFT code relaxed the atoms without spin, in a cell whose volume the potential had set, and HSE06 was run on the result. A gap lies between a cell's highest filled and lowest empty levels at Γ, so tail and defect states count. The formation energy is from the elements' crystals and O₂ and N₂ molecules, with no correction. The quench is many orders of magnitude faster than any real melt's, and the glass has no hydrogen or pores, so a deposited film may be denser or lighter. This composition may crystallise or unmix when it is really melted.", "check_against_measurements": "None of these values has been checked against measurements.", "atoms_in_the_cell": {"Al": 11, "O": 53, "Si": 8, "Ta": 7, "Y": 2}, "shows_crystalline_order": false, "formation_energy_ev_per_atom": -3.051, "r2scan_gap_ev": 4.558, "hse06_gap_ev": 5.722, "relaxation": {"converged": true, "steps": 9, "energy_change_ev": -0.188, "largest_force_left_ev_per_angstrom": 0.016}, "structure_from_the_learned_potential": {"cubic_cell_side_angstrom": 10.486, "positions_angstrom": {"Al": [[1.638, 9.921, 7.669], [7.007, 3.959, 2.428], [9.898, 4.165, 2.095], [8.534, 1.846, 0.846], [5.601, 1.552, 0.084], [7.319, 9.47, 0.244], [9.458, 5.894, 6.814], [8.599, 6.085, 4.295], [6.378, 4.82, 6.46], [0.888, 6.319, 3.832], [10.305, 1.267, 3.369]], "O": [[10.405, 10.046, 7.17], [0.912, 9.579, 4.712], [2.621, 6.265, 4.508], [4.238, 0.477, 0.311], [8.809, 9.242, 5.427], [5.519, 4.93, 2.461], [1.46, 6.017, 9.365], [4.177, 0.994, 3.965], [7.909, 5.509, 5.907], [9.689, 4.892, 8.314], [7.061, 6.283, 10.105], [2.208, 8.671, 0.118], [10.293, 5.837, 5.266], [4.227, 7.542, 1.871], [9.601, 1.743, 9.949], [2.773, 5.699, 7.12], [7.832, 0.547, 7.421], [5.838, 8.782, 10.095], [2.534, 3.793, 5.226], [5.964, 5.445, 8.03], [1.393, 1.528, 0.819], [9.784, 1.191, 5.043], [1.536, 0.521, 9.11], [9.573, 2.401, 2.215], [3.438, 5.143, 0.72], [7.128, 0.737, 0.683], [5.028, 3.003, 0.835], [8.476, 4.827, 2.997], [2.489, 10.041, 2.529], [7.739, 8.589, 1.654], [2.035, 8.225, 7.818], [0.804, 4.429, 3.223], [3.265, 3.544, 2.748], [4.875, 5.221, 5.497], [3.867, 6.949, 9.228], [10.161, 4.712, 0.439], [9.729, 7.313, 3.448], [1.518, 6.771, 2.181], [8.507, 9.322, 9.448], [9.335, 7.477, 7.495], [3.965, 8.743, 4.646], [6.131, 1.986, 8.953], [9.548, 10.267, 2.772], [1.464, 1.862, 3.69], [6.671, 8.192, 7.595], [7.227, 7.247, 4.001], [7.642, 3.404, 0.838], [6.691, 2.578, 3.502], [1.128, 3.277, 9.239], [2.614, 0.146, 6.386], [5.74, 1.357, 6.229], [6.792, 10.032, 3.836], [7.155, 3.304, 7.105]], "Si": [[0.732, 1.789, 9.816], [4.284, 4.141, 1.666], [2.505, 6.785, 8.288], [2.012, 3.365, 3.724], [6.752, 1.741, 7.464], [0.395, 4.731, 9.473], [10.141, 10.205, 5.558], [3.199, 5.233, 5.623]], "Ta": [[5.962, 1.101, 4.367], [5.862, 7.213, 9.06], [8.392, 9.099, 7.617], [2.806, 6.975, 0.91], [2.533, 10.442, 0.745], [2.815, 10.143, 4.546], [8.432, 8.815, 3.333]], "Y": [[5.053, 7.028, 3.786], [7.553, 4.334, 9.314]]}}, "structure_relaxed_by_dft": {"cubic_cell_side_angstrom": 10.486, "positions_angstrom": {"Al": [[1.62, 9.903, 7.676], [7.003, 3.986, 2.399], [9.91, 4.149, 2.108], [8.538, 1.861, 0.845], [5.594, 1.564, 0.065], [7.328, 9.483, 0.241], [9.47, 5.873, 6.817], [8.609, 6.1, 4.293], [6.403, 4.819, 6.438], [0.912, 6.317, 3.845], [10.286, 1.255, 3.398]], "O": [[10.394, 10.037, 7.16], [0.902, 9.63, 4.704], [2.668, 6.247, 4.495], [4.233, 0.488, 0.274], [8.81, 9.198, 5.414], [5.509, 4.96, 2.458], [1.445, 5.978, 9.318], [4.182, 1.007, 3.986], [7.933, 5.507, 5.891], [9.646, 4.878, 8.346], [6.895, 6.237, 10.205], [2.205, 8.685, 0.107], [10.318, 5.858, 5.271], [4.209, 7.571, 1.859], [9.606, 1.718, 9.963], [2.822, 5.698, 7.105], [7.782, 0.501, 7.469], [5.874, 8.809, 10.047], [2.545, 3.781, 5.241], [6.023, 5.497, 7.983], [1.408, 1.541, 0.807], [9.719, 1.186, 5.054], [1.526, 0.496, 9.117], [9.569, 2.389, 2.228], [3.411, 5.159, 0.764], [7.13, 0.749, 0.677], [5.041, 3.023, 0.826], [8.484, 4.825, 2.997], [2.486, 10.086, 2.508], [7.703, 8.577, 1.65], [2.003, 8.194, 7.8], [0.824, 4.426, 3.225], [3.292, 3.504, 2.767], [4.901, 5.208, 5.467], [3.846, 6.948, 9.234], [10.222, 4.688, 0.465], [9.724, 7.306, 3.423], [1.525, 6.811, 2.211], [8.557, 9.296, 9.485], [9.375, 7.451, 7.511], [3.901, 8.767, 4.627], [6.142, 2.038, 8.946], [9.549, 10.241, 2.782], [1.448, 1.851, 3.736], [6.742, 8.159, 7.64], [7.21, 7.241, 4.008], [7.658, 3.42, 0.825], [6.677, 2.604, 3.469], [1.11, 3.254, 9.203], [2.633, 0.104, 6.402], [5.782, 1.401, 6.195], [6.828, 10.077, 3.826], [7.181, 3.309, 7.108]], "Si": [[0.73, 1.776, 9.812], [4.282, 4.15, 1.669], [2.499, 6.767, 8.28], [2.023, 3.353, 3.742], [6.771, 1.745, 7.461], [0.384, 4.703, 9.472], [10.1, 10.197, 5.553], [3.23, 5.213, 5.615]], "Ta": [[5.972, 1.127, 4.343], [5.826, 7.214, 9.078], [8.435, 9.066, 7.663], [2.787, 6.997, 0.923], [2.535, 10.448, 0.727], [2.789, 10.194, 4.564], [8.429, 8.801, 3.317]], "Y": [[5.035, 7.046, 3.781], [7.465, 4.346, 9.286]]}}, "run_times": ["a learned potential's quench at 7 K/ps in LAMMPS, 4 melts to a run, 4 runs (397 to 398 atoms): 3,334 to 3,990 s each on 4 vCPUs (AMD EPYC).", "a learned potential's quench of 6 small cells in LAMMPS (81 atoms): 192 s on 4 vCPUs (Intel Xeon).", "r²SCAN relaxation, 6 runs (79 to 84 atoms): 42 to 135 s each on 16 vCPUs (AMD EPYC, Intel Xeon).", "r²SCAN single point, 6 runs (79 to 84 atoms): 6 to 27 s each on 16 vCPUs (AMD EPYC, Intel Xeon).", "HSE06 single point, 6 runs (79 to 84 atoms): 12 to 38 s each on 16 vCPUs (AMD EPYC, Intel Xeon)."]}